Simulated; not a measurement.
{"property": "nucleation of a metal on a surface: a small cluster, flat against heaped", "metal": "Rh", "atoms": 2, "substrate": "α-cristobalite SiO₂(101) with 4.9 Cl per nm²", "series": ["Rh clusters on α-cristobalite SiO₂(101) with 4.9 Cl per nm², by the number of atoms", "Clusters of 2 atoms on α-cristobalite SiO₂(101) with 4.9 Cl per nm², by the metal", "Clusters of 2 Rh atoms, by the substrate"], "slab": "The slab was cut from the bulk crystal, with two sheets of tetrahedra. Its lowest layers are held at the bulk's places, and their cut bonds are capped with H. Its top was annealed with the learned potential PET-MAD-S 1.6, and r²SCAN+rVV10 then chose among several forms. Its cell has 104 atoms.", "method": "Plane-wave PAW DFT, with a dipole correction, a 2×2 k-mesh and 0.03 eV of Gaussian smearing, from which the energies are extrapolated to none. r²SCAN+rVV10 (cutoff 570 eV) chose the structures. PBEsol (510 eV) and rev-vdW-DF2 (510 eV) relaxed those again wherever they give a value, with no wider search. All are on r²SCAN+rVV10's lattice. HSE06+D3(BJ) (510 eV) gives single points on r²SCAN+rVV10's structures. In the DFT code each final energy had a search for lower electronic states with collinear spins, which doesn't try every magnetic order. There is no spin–orbit, zero-point or thermal term, and no vibrations were calculated. The free atom is in each method's lowest state, which needn't be the real atom's.", "search": "The learned potentials PET-MAD-S v1.6.0 and PET-OMat-S v1.0.0 (with D3) and a third one relaxed 350 random, grown and altered starts, and any that split or came within 4.3 Å of its periodic image was dropped. r²SCAN+rVV10 at 450 eV on a 1×1 k-mesh shifted off Γ began to relax 19 of their low structures, and went on with 10, of which 2 had the full settings. A potential also chose some of the relaxations' steps, but every structure here ends on DFT's own forces (at most 0.06 eV/Å, or 0.08 in the other relaxed methods).", "definitions": "A cluster is heaped if an atom sits on top of others, or stands over 1.2 Å above one and clearly further from the slab, so an upright one counts. Any other is called flat, and can be tilted, puckered or even three-dimensional. Either may be a saddle. One under which a bond of the slab has parted counts apart, as reacted. Reactions, alloying and defects weren't searched for. But for their difference, the energies are of the lower of flat and heaped, and a positive binding is a gain.", "known_errors": "This method missed our own marks against measurements. In r²SCAN+rVV10, dimers' binding on metals had a median error of 47% (0.09 eV; always guessing the measured median gives 34%), too strong in 6 of 14, with the right sign in 10 of 11 changes over 0.1 eV. Lone atoms' binding, nearly all on metals, had a median error of 26% (0.53 eV; always guessing the measured median gives 15%), too strong in 21 of 26, with the right sign in 48 of 62 changes over 0.1 eV. Whether the flat cluster of six is the lower gave the observed wetting in 50 of 59 pairs, and wrongly said 'wets' in 9 and 'does not wet' in 0, while guessing that metals alone are wetted gets 50. No nitride, silica or passivated face was among these. A search of twice the effort from another seed, on 25 random pairs of this sort, ended over 0.1 eV lower for 8 of 129 structures and as much higher for 1 (by at most 1.2 eV, or 11% of that one's binding against free atoms). It found 6 forms that the first hadn't, and missed 3. With a denser mesh (and a metal one layer thicker) or a wider sheet, the binding per atom of 12 clusters of four against free atoms moved by at most 0.09 eV (2%). Heaped less flat moved by at most 0.11 eV (10% of its mean size), but for one case whose new search missed the lowest heap, by 2.0 eV.", "doubts": ["Some of these results are doubtful; see the notes after them."], "energies_eV": {"binding per atom, against lone adatoms": {"r²SCAN+rVV10": 0.48, "PBEsol": 0.39, "rev-vdW-DF2": 0.55, "HSE06+D3(BJ)": 0.32}, "binding of the last atom, against a lone adatom": {"r²SCAN+rVV10": 0.95, "PBEsol": 0.77, "rev-vdW-DF2": 1.11, "HSE06+D3(BJ)": 0.64}, "energy per atom over the bulk metal": {"r²SCAN+rVV10": 3.87, "PBEsol": 4.03, "rev-vdW-DF2": 3.9}, "binding per atom, against free atoms": {"r²SCAN+rVV10": 1.92, "PBEsol": 2.65, "rev-vdW-DF2": 2.21, "HSE06+D3(BJ)": 1.55}}, "agreement_on_the_sign": {"binding per atom, against lone adatoms": "all 4 methods agree"}, "changes_of_form": ["Of the flat structures that r²SCAN+rVV10 followed, 3 reacted with the surface. So the one that is given may be barely stable, or a saddle."], "forms_not_found": {"heaped": "Of the heaped structures that r²SCAN+rVV10 followed, 6 became flat and 1 reacted with the surface."}, "reacted_over_the_lowest_intact_in_r²SCAN+rVV10_eV": -2.34, "structures_in_r²SCAN+rVV10": {"surface_cell_ang": [[12.86, 0.0], [-2.05, 12.69]], "flat": {"shape": "a line", "raised_atoms": 0, "distances_between_neighbours_ang": [2.39], "each_atom's_nearest_in_the_slab_ang": ["Cl 2.52", "Cl 2.31, Cl 2.33"], "heights_over_the_clean_slab's_highest_atom_but_H_ang": [0.18, 0.2], "largest_move_of_a_slab_atom_but_H_ang": 0.43, "bader_charge_e": 0.04, "atoms'_Hirshfeld_moments_muB": [1.4, 0.6], "moment_of_the_cell_muB": 2.0, "highest_filled_and_lowest_empty_level_on_the_mesh_from_the_vacuum_eV": [-4.04, -3.03], "binding_within_the_cluster_lifted_off_and_frozen_eV": 2.31, "binding_of_that_frozen_cluster_to_the_slab_eV": 1.53, "distance_to_its_periodic_image_ang": 11.2, "atoms_from_its_middle_ang": ["Rh 0.88 0.81 -0.01", "Rh -0.88 -0.81 0.01"], "nearest_slab_atoms_ang": ["Cl -2.73 0.58 -0.01", "Cl 0.67 -2.54 -0.16", "Cl 2.36 2.77 -0.54", "O 0.14 -1.17 -2.83", "Si -2.47 1.04 -2.00", "O -1.21 2.02 -2.07", "Si 1.23 -2.08 -2.09", "Cl -2.91 -3.38 -0.62"]}, "reacted": {"shape": "a line", "distances_between_neighbours_ang": [2.46], "each_atom's_nearest_in_the_slab_ang": ["Si 2.20, Cl 2.25, O 2.26", "O 2.29, Cl 2.29, Si 2.32, Cl 2.55"], "heights_over_the_clean_slab's_highest_atom_but_H_ang": [-0.8, -0.89], "slab_bonds_parted": {"Cl–Si": 1}, "largest_move_of_a_slab_atom_but_H_ang": 1.18, "bader_charge_e": -0.17, "atoms'_Hirshfeld_moments_muB": [0.0, 0.0], "moment_of_the_cell_muB": 0.0, "highest_filled_and_lowest_empty_level_on_the_mesh_from_the_vacuum_eV": [-5.76, -4.1], "distance_to_its_periodic_image_ang": 10.8, "atoms_from_its_middle_ang": ["Rh -0.80 0.93 0.05", "Rh 0.80 -0.93 -0.05"], "nearest_slab_atoms_ang": ["Si -1.58 -0.39 -1.53", "Cl -2.11 -0.21 1.47", "O 0.67 1.81 -1.42", "O -0.70 -1.83 -1.51", "Cl 2.07 0.47 1.25", "Si 1.98 0.79 -1.07", "Cl 2.21 -3.02 0.35", "Cl -1.82 3.27 0.65", "Si -0.40 1.85 -2.67", "O 2.41 -0.07 -2.42", "O -1.14 0.42 -2.91", "O -1.41 3.08 -2.33"]}}, "states_in_HSE06+D3(BJ)": {"flat": {"moment_of_the_cell_muB": 2.0, "highest_filled_and_lowest_empty_level_on_the_mesh_from_the_vacuum_eV": [-4.49, -2.48]}, "clean slab": {"band_edges_from_the_vacuum_on_a_2x2_mesh_through_Gamma_eV": [-9.26, -1.52]}}, "lone_adatom": {"binding_against_the_free_atom_eV": {"r²SCAN+rVV10": 1.44, "PBEsol": 2.26, "rev-vdW-DF2": 1.66, "HSE06+D3(BJ)": 1.23}, "in_r²SCAN+rVV10": {"each_atom's_nearest_in_the_slab_ang": ["Cl 2.34, Cl 2.41, Cl 2.51"], "heights_over_the_clean_slab's_highest_atom_but_H_ang": [-0.36], "largest_move_of_a_slab_atom_but_H_ang": 0.4, "bader_charge_e": 0.07, "atoms'_Hirshfeld_moments_muB": [0.9], "moment_of_the_cell_muB": 1.0, "highest_filled_and_lowest_empty_level_on_the_mesh_from_the_vacuum_eV": [-4.05, -2.74]}}, "free_atom's_unpaired_electrons": {"r²SCAN+rVV10": 3.0, "PBEsol": 3.0, "rev-vdW-DF2": 3.0, "HSE06+D3(BJ)": 3.0}, "bulk_metal_cohesive_energy_eV": {"r²SCAN+rVV10": 5.79, "PBEsol": 6.67, "rev-vdW-DF2": 6.11}, "clean_slab_in_r²SCAN+rVV10": {"band_edges_from_the_vacuum_on_a_2x2_mesh_through_Gamma_eV": [-8.56, -1.8]}, "notes_on_the_results": {"doubts": ["With 1 and 2 Rh a reacted structure lies lower in r²SCAN+rVV10, so the intact ones that the energies use are only metastable."]}, "run_times": ["relaxations with a learned potential, and not DFT, 6 runs (105 to 106 atoms): 1 to 13 s each on one shared H100.", "search for a cluster's structures on the learned potential PET-MAD-S v1.6.0, 2 runs (105 to 106 atoms): 282 to 445 s each on 8 vCPUs (Intel Xeon).", "search for a cluster's structures on the learned potential PET-OMat-S v1.0.0, 2 runs (105 to 106 atoms): 375 to 587 s each on 8 vCPUs (AMD EPYC, Intel Xeon).", "r²SCAN+rVV10 points of a first look at a cluster, in the DFT code, 17 runs (105 to 106 atoms): 192 to 967 s each on 8 vCPUs (AMD EPYC, AMD EPYC 9755, Intel Xeon).", "r²SCAN+rVV10 points of a first look at a cluster (first steps chosen on PET-MAD-S v1.6.0, corrected to them), in the DFT code, 7 runs (105 to 106 atoms): 183 to 419 s each on 8 vCPUs (AMD EPYC, AMD EPYC 9755, Intel Xeon).", "r²SCAN+rVV10 points of a first look at a cluster (first steps chosen on PET-OMat-S v1.0.0, corrected to them), in the DFT code, 5 runs (105 to 106 atoms): 206 to 475 s each on 8 vCPUs (AMD EPYC 9755, Intel Xeon).", "r²SCAN+rVV10 points that relax a cluster (first steps chosen on PET-MAD-S v1.6.0, corrected to them), in the DFT code, 5 runs (105 to 106 atoms): 29 to 1,406 s each on 8 vCPUs (AMD EPYC, AMD EPYC 9755, Intel Xeon).", "r²SCAN+rVV10 points that relax a cluster (first steps chosen on PET-OMat-S v1.0.0, corrected to them), in the DFT code, 4 runs (105 to 106 atoms): 659 to 2,316 s each on 8 vCPUs (AMD EPYC 9755, Intel Xeon).", "r²SCAN+rVV10 points that relax a cluster, in the DFT code, 10 runs (105 to 106 atoms): 229 to 5,440 s each on 8 vCPUs (AMD EPYC 9755, Intel Xeon).", "r²SCAN+rVV10 points that relax a cluster, with the search for lower states, in the DFT code, 4 runs (105 to 106 atoms): 254 to 631 s each on 16 vCPUs (AMD EPYC, Intel Xeon, Intel Xeon 6975P-C).", "r²SCAN+rVV10 points that relax a cluster, with the search for lower states (first steps chosen on PET-MAD-S v1.6.0, corrected to them), in the DFT code (106 atoms): 449 s on 16 vCPUs (Intel Xeon).", "PBEsol points that relax a cluster, with the search for lower states, in the DFT code, 2 runs (105 to 106 atoms): 327 to 376 s each on 16 vCPUs (AMD EPYC 9755, Intel Xeon).", "rev-vdW-DF2 points that relax a cluster, with the search for lower states, in the DFT code, 2 runs (105 to 106 atoms): 309 to 484 s each on 16 vCPUs (Intel Xeon).", "HSE06+D3(BJ) single point of a cluster on its slab, with the search for lower states, in the DFT code (106 atoms): 126 s on one H100.", "r²SCAN+rVV10 single points of a cluster lifted off its slab, with the search for lower states, in the DFT code (2 atoms): 337 s on 8 vCPUs (AMD EPYC 9755).", "r²SCAN+rVV10 relaxation of a clean slab (104 atoms): 277 s on 16 vCPUs (AMD EPYC).", "test of whether clusters break a slab's bonds, on the learned potential PET-MAD-S v1.6.0 (108 atoms): 175 s on 4 vCPUs (Intel Xeon).", "test of whether clusters break a slab's bonds, on the learned potential PET-OMat-S v1.0.0 (108 atoms): 146 s on 4 vCPUs (Intel Xeon).", "drawing of a cluster's random starts, 14 runs (105 to 110 atoms): 2 to 4 s each on 4 vCPUs (AMD EPYC, Intel Xeon).", "PBEsol relaxation of a clean slab, 2 runs (104 atoms): 86 to 239 s each on 16 vCPUs (AMD EPYC 9755, Intel Xeon 6975P-C).", "rev-vdW-DF2 relaxation of a clean slab, 2 runs (104 atoms): 60 to 262 s each on 16 vCPUs (AMD EPYC, Intel Xeon 6975P-C).", "HSE06+D3(BJ) single point of a cluster on its slab, with the search for lower states, in the DFT code (105 atoms): 4,657 s on 32 vCPUs (Intel Xeon).", "r²SCAN+rVV10 single point of a clean slab, with the search for lower states, in the DFT code (104 atoms): 263 s on 16 vCPUs (Intel Xeon 6975P-C).", "r²SCAN+rVV10 states of a free atom in the DFT code (1 atoms): 56 s on 8 vCPUs (AMD EPYC).", "r²SCAN+rVV10 relaxation of a bulk metal in the DFT code (1 atoms): 12 s on 8 vCPUs (AMD EPYC).", "r²SCAN+rVV10 single point of a clean slab, for its band edges, in the DFT code (104 atoms): 12 s on 32 vCPUs (AMD EPYC).", "PBEsol single point of a clean slab, with the search for lower states, in the DFT code (104 atoms): 112 s on 16 vCPUs (Intel Xeon).", "PBEsol states of a free atom in the DFT code (1 atoms): 18 s on 8 vCPUs (AMD EPYC).", "PBEsol relaxation of a bulk metal in the DFT code (1 atoms): 8 s on 8 vCPUs (AMD EPYC).", "rev-vdW-DF2 single point of a clean slab, with the search for lower states, in the DFT code (104 atoms): 157 s on 16 vCPUs (AMD EPYC 9755).", "rev-vdW-DF2 states of a free atom in the DFT code (1 atoms): 38 s on 8 vCPUs (AMD EPYC).", "rev-vdW-DF2 relaxation of a bulk metal in the DFT code (1 atoms): 8 s on 8 vCPUs (AMD EPYC).", "HSE06+D3(BJ) single point of a clean slab, with the search for lower states, in the DFT code (104 atoms): 1,177 s on 32 vCPUs (AMD EPYC 9755).", "HSE06+D3(BJ) states of a free atom in the DFT code (1 atoms): 57 s on 8 vCPUs (AMD EPYC).", "HSE06+D3(BJ) single point of a clean slab, for its band edges, in the DFT code (104 atoms): 167 s on 32 vCPUs (AMD EPYC 9755)."]}